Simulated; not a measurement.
{"material": "Pm-3m LaPd₃(100) on Pnma BiCuS₂(001)", "family": "metals on semiconductors and insulators", "design": {"substrate": "BiCuS2", "film": "LaPd3", "fit": 1}, "method": "One abrupt interface between two stoichiometric slabs in vacuum, at 0 K, with the film strained to the substrate. Indices are on the axes of each space group's standard setting. Each crystal was relaxed beforehand in r²SCAN+rVV10 in VASP. The learned potential PET-MAD ranked its faces and endings, and with D3 chose the arrangement, and but for magnetic metals and some other magnets set the film's thinning and inner displacements and each slab's far face, which DFT holds as they are. r²SCAN+rVV10 in our DFT code (PAW, 480 eV, dipole correction) relaxed up to 6 Å on each side of the interface, and the same atoms of each slab alone, for up to three pairs of endings. The values are those of the pair with the highest work of separation less the cost of its two cuts, which is the potential's less what the bare slabs gain in DFT. Band edges are those of the unstrained bulk crystals in HSE06, plus any spin–orbit shift, lined up by the atoms' potentials in each slab's middle, and followed to the interface along any field there. The spin–orbit shifts of BiCuS₂ are HSE06's own, on that build. They're how far the whole zone's edges move, against the mean potential, when the coupling is turned on.", "check_against_measurements": {"summary": "The barriers were compared with published measurements on 249 pairs, whatever face was measured and with a pair's two barriers related by its measured gap, and were 0.45 eV off for electrons and 0.53 for holes (root mean square), with the largest misses on wide gaps. Their differences between two substrates under one metal beat predicting none, though for electrons only narrowly without the gaps of over 5 eV, but those between two metals on one substrate didn't: they were 0.44 eV off against 0.38, though 70% of those measured at 0.2 eV or more had the right sign. The works were compared with those of 62 pairs, mostly from liquid drops on ceramics or glass and then raised by 28% (the median by which the solid metals' calculated surface energies exceed their liquids' measured surface tensions), and were 0.76 J/m² too high on average, most of all on nitrides, SiC and diamond, and their differences were worse than predicting none (1.04 against 0.54 J/m²). The dipole is unchecked. Where two metals' barriers were calculated to differ by 0.65 eV or more, the measured difference was typically a third of that, so a ranking of metals is the calculation's, and may not hold in real contacts. The 25 electron barriers that were calculated at 0.6 eV or less, with 1.5 eV or more for holes, were 0.5 eV too low on average. About a fifth of the library was added after this comparison: most of its magnets, ordered alloys and semimetals, every crystal of over 24 atoms, and those with Pr, Nd or a noble gas. Eleven electron barriers with those metals, seven of them Cr's, were then 0.77 eV off, or 0.43 without Cr on BN, which was 2.2 eV too low. Three more were stopped unfinished.", "properties": {"electron barrier": {"bar": "missed, with an error in a change of substrate of 0.63 eV, against a bar of 0.40 and 1.31 for predicting no change", "least_change_taken_as_resolved": "0.65 eV"}, "hole barrier": {"bar": "missed, with an error in a change of substrate of 0.80 eV, against a bar of 0.40 and 1.71 for predicting no change", "least_change_taken_as_resolved": "0.8 eV"}}, "failed": {"a barrier's change between two metals on one substrate": "an error of 0.44 eV, against a bar of 0.40 and 0.38 for predicting no change", "work of separation": "an error in a change of 1.04 J/m², against a bar of 0.45 and 0.54 for predicting no change"}}, "known_limit": "Against measurements of liquid metals on crystals with a gap, this method's works of separation did worse than predicting no change. They are those of ideal, clean faces, and can be many times the measured ones, above all on diamond, SiC and nitrides.", "warnings": ["Nothing tests how far the two crystals would react in time, or whether this interface could be grown. Other faces, endings or oxygen contents can give very different values."], "caution": "Some of these results are doubtful; see the notes after them.", "substrate": {"formula": "BiCuS2", "space_group": "Pnma", "lattice_lengths_A": [6.179, 3.892, 14.384], "face": "(001)", "cells_in_the_ending": 1, "outer_planes_before_relaxing": "CuS, S at 1.2 Å, Bi at 1.7 Å", "on_the_relaxed_bare_face": "each element's outermost atom lies at a depth of 0.0 Å for S, 0.7 Å for Cu and 1.7 Å for Bi", "hse06_gap_eV": 1.08, "r2scan_rvv10_gap_without_spin_orbit_coupling_eV": 0.73, "spin_orbit_coupling_included": true, "bare_ionisation_energy_eV": 6.0, "bare_electron_affinity_eV": 4.92}, "film": {"formula": "LaPd3", "space_group": "Pm-3m", "lattice_lengths_A": [4.184, 4.184, 4.184], "face": "(100)", "cells_in_the_ending": 1, "outer_planes_before_relaxing": "LaPd, Pd₂ at 2.1 Å", "on_the_relaxed_bare_face": "each element's outermost atom lies at a depth of 0.0 Å for La and 0.4 Å for Pd", "note": "The lattice lengths are the unstrained crystal's, and the bare levels the strained film's.", "bare_work_function_eV": 3.09}, "fit": "4 cells of LaPd₃(100) on 3 of BiCuS₂(001), with [011] along [100], in 72.1 Å² and 144 atoms; the film is strained by +4.4% and −1.3% in the plane and −1.5% along its normal", "values": {"electron_barrier_eV": -0.06, "hole_barrier_eV": 1.15, "work_of_separation_J_per_m2": 1.75, "shortest_distance_across_A": 2.33, "interface_dipole_eV": -1.77}, "standard_errors": {"electron_barrier_eV": 0.06, "hole_barrier_eV": 0.06, "interface_dipole_eV": 0.06}, "definitions": {"electron_barrier_eV": "The substrate's conduction edge less the Fermi level.", "hole_barrier_eV": "The Fermi level less the substrate's valence edge.", "work_of_separation_J_per_m2": "The energy to part the interface into two relaxed slabs, with the film still strained.", "shortest_distance_across_A": "The shortest distance between an atom of the substrate and one of the film.", "interface_dipole_eV": "How far joining raises the film's levels against the substrate's, from where a common vacuum level puts them.", "standard_errors": "Rough allowances for tied endings, a field in a slab, charge in r²SCAN's bands or a semimetal's gap on the k-mesh. They aren't statistical, and leave out the method's own error."}, "search": ["the learned potential PET-MAD, with D3's dispersion, relaxed 32 placings of 2 pairs of endings, and has a work of separation of 1.96 J/m² for this one", "BiCuS₂ ends, before relaxing and in one cell of its face, in CuS, S at 1.2 Å, Bi at 1.7 Å", "LaPd₃ ends, before relaxing and in one cell of its face, in LaPd, Pd₂ at 2.1 Å"], "other_endings": ["in the same DFT with LaPd₃ ending in Pd₂, LaPd at 2.1 Å, which ranks 0.17 J/m² behind: electron barrier 0.17 eV, hole barrier 0.91 eV, dipole −0.25 eV and work of separation 1.58 J/m², with a bare work function of 4.84 eV for LaPd₃ and Pd–S nearest across (its joined cell's furthest atom, of S, moved 1.13 Å; less sure, for the start of a reaction or of mixing)"], "bonding": "shortest distance across 2.33 Å (Pd–S, the film's atom first); contacts within 1.17 times their covalent radii and 0.7 Å of both atoms' shortest: Pd–S 4.2 per nm² at 2.33–2.34 Å, Pd–Cu 1.4 per nm² at 2.58 Å, La–S 11.1 per nm² at 2.86–3.07 Å, La–Cu 4.2 per nm² at 3.21–3.54 Å", "structure": {"cell_A": [[0.0, 6.179, 0.0], [-11.675, 0.0, 0.0], [0.0, 0.0, 53.76]], "symbols": "S Cu S Bi Bi S Cu S S Cu S Bi Bi S Cu S S Cu S Bi Bi S Cu S S Cu S Bi Bi S Cu S S Cu S Bi Bi S Cu S S Cu S Bi Bi S Cu S S Cu S Bi Bi S Cu S S Cu S Bi Bi S Cu S S Cu S Bi Bi S Cu S S Cu S Bi Bi S Cu S S Cu S Bi Bi S Cu S S Cu S Bi Bi S Cu S Pd Pd La Pd Pd Pd La Pd Pd Pd La Pd Pd Pd La Pd Pd Pd La Pd Pd Pd La Pd Pd Pd La Pd Pd Pd La Pd Pd Pd La Pd Pd Pd La Pd Pd Pd La Pd Pd Pd La Pd", "substrate_atoms": 96, "positions_from_the_learned_potential_A": [[-4.86, 5.33, 7.14], [-4.86, 1.26, 7.84], [-6.81, 2.24, 8.32], [-6.81, 4.76, 8.84], [-4.87, 1.47, 10.82], [-4.86, 3.98, 11.3], [-6.81, 4.66, 12.36], [-6.81, 0.75, 12.47], [-6.81, 3.84, 14.49], [-6.81, 1.57, 14.6], [-4.86, 0.85, 15.66], [-4.86, 4.52, 16.19], [-6.81, 1.66, 17.97], [-6.81, 5.32, 18.5], [-4.86, 4.61, 19.55], [-4.86, 2.34, 19.66], [-4.86, 5.42, 21.68], [-4.86, 1.52, 21.8], [-6.81, 2.24, 22.85], [-6.81, 4.75, 23.38], [-4.86, 1.43, 25.16], [-4.86, 3.94, 25.69], [-6.81, 4.66, 26.74], [-6.81, 0.75, 26.86], [-6.81, 3.84, 28.87], [-6.81, 1.57, 28.99], [-4.86, 0.86, 30.04], [-4.88, 4.51, 30.48], [-7.85, 1.68, 32.13], [-7.69, 5.52, 33.34], [-5.59, 4.85, 34.05], [-5.54, 2.61, 33.57], [-0.97, 5.33, 7.14], [-0.97, 1.26, 7.84], [-2.92, 2.24, 8.32], [-2.92, 4.76, 8.84], [-0.98, 1.47, 10.82], [-0.97, 3.98, 11.3], [-2.92, 4.66, 12.36], [-2.92, 0.75, 12.47], [-2.92, 3.84, 14.49], [-2.92, 1.57, 14.6], [-0.97, 0.85, 15.66], [-0.97, 4.52, 16.19], [-2.92, 1.66, 17.97], [-2.92, 5.32, 18.5], [-0.97, 4.61, 19.55], [-0.97, 2.34, 19.66], [-0.97, 5.42, 21.68], [-0.97, 1.52, 21.8], [-2.92, 2.24, 22.85], [-2.92, 4.75, 23.38], [-0.97, 1.43, 25.16], [-0.97, 3.94, 25.69], [-2.92, 4.66, 26.74], [-2.92, 0.75, 26.86], [-2.92, 3.84, 28.87], [-2.92, 1.57, 28.99], [-0.95, 0.97, 30.16], [-0.9, 4.59, 30.62], [-3.41, 1.76, 32.37], [-3.56, 5.57, 33.31], [-0.54, 3.92, 33.65], [-2.12, 2.62, 34.67], [-8.76, 5.33, 7.14], [-8.75, 1.26, 7.84], [-10.7, 2.24, 8.32], [-10.7, 4.76, 8.84], [-8.76, 1.47, 10.82], [-8.76, 3.98, 11.3], [-10.7, 4.66, 12.36], [-10.7, 0.75, 12.47], [-10.7, 3.84, 14.49], [-10.7, 1.57, 14.6], [-8.76, 0.85, 15.66], [-8.76, 4.52, 16.19], [-10.7, 1.66, 17.97], [-10.7, 5.32, 18.5], [-8.76, 4.61, 19.55], [-8.76, 2.34, 19.66], [-8.76, 5.42, 21.68], [-8.76, 1.52, 21.8], [-10.7, 2.24, 22.85], [-10.7, 4.75, 23.38], [-8.76, 1.43, 25.16], [-8.76, 3.94, 25.69], [-10.7, 4.66, 26.74], [-10.7, 0.75, 26.86], [-10.7, 3.84, 28.87], [-10.7, 1.57, 28.99], [-8.75, 0.71, 29.74], [-8.89, 4.44, 30.62], [-10.9, 1.94, 32.49], [-11.34, 5.68, 34.73], [-9.86, 4.56, 33.25], [-9.01, 2.6, 34.69], [-1.22, 0.38, 46.62], [-4.14, 0.37, 46.62], [-2.68, 5.01, 44.74], [-2.68, 1.92, 44.63], [-1.22, 0.37, 42.62], [-4.14, 0.37, 42.61], [-2.68, 5.01, 40.6], [-2.71, 1.92, 40.59], [-1.26, 0.4, 38.57], [-4.14, 0.33, 38.54], [-2.67, 5.11, 36.09], [-2.76, 1.91, 36.84], [-7.06, 0.38, 46.62], [-9.98, 0.37, 46.62], [-8.51, 5.01, 44.74], [-8.51, 1.92, 44.63], [-7.05, 0.37, 42.62], [-9.97, 0.37, 42.61], [-8.51, 5.0, 40.61], [-8.49, 1.91, 40.59], [-7.03, 0.32, 38.56], [-9.94, 0.39, 38.58], [-8.52, 5.09, 36.18], [-8.42, 1.89, 36.86], [-4.14, 3.46, 46.62], [-7.06, 3.46, 46.62], [-5.59, 1.92, 44.74], [-5.6, 5.01, 44.63], [-4.14, 3.46, 42.62], [-7.05, 3.46, 42.61], [-5.59, 1.92, 40.57], [-5.59, 5.01, 40.62], [-4.15, 3.54, 38.53], [-7.03, 3.53, 38.54], [-5.59, 1.92, 36.31], [-5.59, 5.03, 36.71], [-9.98, 3.46, 46.62], [-1.22, 3.46, 46.62], [-11.43, 1.92, 44.74], [-11.43, 5.01, 44.63], [-9.97, 3.46, 42.62], [-1.22, 3.46, 42.61], [-11.44, 1.91, 40.61], [-11.43, 5.01, 40.56], [-9.93, 3.43, 38.6], [-1.26, 3.43, 38.6], [-11.42, 1.97, 36.31], [-11.44, 4.96, 36.97]], "relaxed_positions_A": [[-4.86, 5.33, 7.14], [-4.86, 1.26, 7.84], [-6.81, 2.24, 8.32], [-6.81, 4.76, 8.84], [-4.87, 1.47, 10.82], [-4.86, 3.98, 11.3], [-6.81, 4.66, 12.36], [-6.81, 0.75, 12.47], [-6.81, 3.84, 14.49], [-6.81, 1.57, 14.6], [-4.86, 0.85, 15.66], [-4.86, 4.52, 16.19], [-6.81, 1.66, 17.97], [-6.81, 5.32, 18.5], [-4.86, 4.61, 19.55], [-4.86, 2.34, 19.66], [-4.86, 5.42, 21.68], [-4.86, 1.52, 21.8], [-6.81, 2.24, 22.85], [-6.81, 4.75, 23.38], [-4.86, 1.43, 25.16], [-4.86, 3.94, 25.69], [-6.81, 4.66, 26.74], [-6.81, 0.75, 26.86], [-6.81, 3.84, 28.87], [-6.81, 1.57, 28.99], [-4.86, 0.87, 30.04], [-4.89, 4.53, 30.52], [-7.98, 1.69, 32.23], [-7.68, 5.44, 33.26], [-5.57, 4.83, 34.2], [-5.51, 2.62, 33.52], [-0.97, 5.33, 7.14], [-0.97, 1.26, 7.84], [-2.92, 2.24, 8.32], [-2.92, 4.76, 8.84], [-0.98, 1.47, 10.82], [-0.97, 3.98, 11.3], [-2.92, 4.66, 12.36], [-2.92, 0.75, 12.47], [-2.92, 3.84, 14.49], [-2.92, 1.57, 14.6], [-0.97, 0.85, 15.66], [-0.97, 4.52, 16.19], [-2.92, 1.66, 17.97], [-2.92, 5.32, 18.5], [-0.97, 4.61, 19.55], [-0.97, 2.34, 19.66], [-0.97, 5.42, 21.68], [-0.97, 1.52, 21.8], [-2.92, 2.24, 22.85], [-2.92, 4.75, 23.38], [-0.97, 1.43, 25.16], [-0.97, 3.94, 25.69], [-2.92, 4.66, 26.74], [-2.92, 0.75, 26.86], [-2.92, 3.84, 28.87], [-2.92, 1.57, 28.99], [-0.94, 0.97, 30.12], [-0.94, 4.59, 30.56], [-3.36, 1.72, 32.4], [-3.51, 5.5, 33.22], [-0.58, 3.95, 33.57], [-2.09, 2.58, 34.7], [-8.76, 5.33, 7.14], [-8.75, 1.26, 7.84], [-10.7, 2.24, 8.32], [-10.7, 4.76, 8.84], [-8.76, 1.47, 10.82], [-8.76, 3.98, 11.3], [-10.7, 4.66, 12.36], [-10.7, 0.75, 12.47], [-10.7, 3.84, 14.49], [-10.7, 1.57, 14.6], [-8.76, 0.85, 15.66], [-8.76, 4.52, 16.19], [-10.7, 1.66, 17.97], [-10.7, 5.32, 18.5], [-8.76, 4.61, 19.55], [-8.76, 2.34, 19.66], [-8.76, 5.42, 21.68], [-8.76, 1.52, 21.8], [-10.7, 2.24, 22.85], [-10.7, 4.75, 23.38], [-8.76, 1.43, 25.16], [-8.76, 3.94, 25.69], [-10.7, 4.66, 26.74], [-10.7, 0.75, 26.86], [-10.7, 3.84, 28.87], [-10.7, 1.57, 28.99], [-8.75, 0.73, 29.79], [-8.83, 4.44, 30.62], [-11.05, 1.83, 32.53], [-11.33, 5.58, 34.8], [-9.81, 4.41, 33.38], [-9.03, 2.53, 34.74], [-1.21, 0.4, 46.64], [-4.12, 0.4, 46.64], [-2.66, 5.03, 44.77], [-2.66, 1.94, 44.66], [-1.2, 0.39, 42.64], [-4.12, 0.4, 42.64], [-2.67, 5.03, 40.63], [-2.68, 1.94, 40.62], [-1.26, 0.44, 38.6], [-4.12, 0.37, 38.56], [-2.66, 5.1, 36.1], [-2.74, 1.94, 36.86], [-7.04, 0.4, 46.64], [-9.96, 0.4, 46.64], [-8.5, 5.03, 44.77], [-8.5, 1.94, 44.66], [-7.04, 0.39, 42.64], [-9.96, 0.4, 42.64], [-8.49, 5.03, 40.64], [-8.48, 1.94, 40.62], [-7.02, 0.36, 38.58], [-9.91, 0.43, 38.62], [-8.46, 5.09, 36.21], [-8.41, 1.93, 36.9], [-4.12, 3.49, 46.64], [-7.04, 3.49, 46.64], [-5.58, 1.94, 44.77], [-5.58, 5.03, 44.66], [-4.12, 3.48, 42.64], [-7.04, 3.48, 42.64], [-5.58, 1.95, 40.6], [-5.58, 5.04, 40.64], [-4.13, 3.54, 38.56], [-7.01, 3.54, 38.58], [-5.58, 1.95, 36.3], [-5.56, 5.06, 36.78], [-9.96, 3.49, 46.64], [-1.2, 3.49, 46.64], [-11.42, 1.94, 44.77], [-11.42, 5.03, 44.66], [-9.96, 3.48, 42.64], [-1.2, 3.48, 42.64], [-11.42, 1.94, 40.64], [-11.42, 5.04, 40.55], [-9.91, 3.45, 38.62], [-1.25, 3.45, 38.61], [-11.41, 1.96, 36.37], [-11.42, 5.0, 37.05]], "largest_force_eV_per_A": 0.033}, "notes_on_the_results": {"warnings": ["A negative barrier's size isn't reliable, since the edges were corrected after the charge had settled, and the k-mesh misses the band's extremum. It means that there is little or no barrier, and that the other is about the gap.", "The joined cell has rearranged, moving an atom of S in BiCuS₂ by 2.0 Å, and another search could end elsewhere.", "The comparison with measurements had no search of the whole zone, and took every spin–orbit shift from r²SCAN, so it doesn't test how the edges of BiCuS₂ are found here."]}, "run_times": ["structure search with the learned potential PET-MAD and D3 (144 atoms): 223 s on 16 vCPUs (AMD EPYC).", "r²SCAN+rVV10 potentials and edges of a bulk crystal in our DFT code (16 atoms): 9 s on 16 vCPUs (AMD EPYC).", "HSE06 band edges of a bulk crystal in our DFT code (16 atoms): 8 s on 60 vCPUs (AMD EPYC).", "r²SCAN+rVV10 relaxation of a slab in our DFT code, 5 runs (48 to 144 atoms): 44 to 1,465 s each on 16 vCPUs (AMD EPYC, Intel Xeon).", "r²SCAN+rVV10 single point of a slab in our DFT code, 2 runs (144 atoms): 273 to 329 s each on 60 vCPUs (AMD EPYC, Intel Xeon).", "r²SCAN+rVV10 single point of a slab in our DFT code, 3 runs (48 to 96 atoms): 66 to 168 s each on 16 vCPUs (Intel Xeon).", "HSE06 band edges of BiCuS₂, at listed points and over the zone, in our DFT code (16 atoms): 25 s on 16 vCPUs (AMD EPYC).", "HSE06 band edges of BiCuS₂ over the zone, without and with spin–orbit coupling, each started from r²SCAN, in our DFT code (16 atoms): 782 s on 16 vCPUs (Intel Xeon)."]}